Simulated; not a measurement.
{"material": "amorphous Si₄₉Y₂₉Sc₂₂ oxide", "family": "silicate, aluminate and oxynitride glasses", "design": {"Al": 0, "Mg": 0, "Sr": 0, "La": 0, "Y": 29, "Sc": 22, "Ta": 0, "Ti": 0, "nitrogen": 0}, "nominal_atomic_percent": {"Si": 17.85, "Y": 10.56, "Sc": 8.02, "O": 63.57}, "method": "One small cell of this glass, which a learned potential quenched from the melt. r²SCAN in the DFT code relaxed the atoms without spin, in a cell whose volume the potential had set, and HSE06 was run on the result. A gap lies between a cell's highest filled and lowest empty levels at Γ, so tail and defect states count. The formation energy is from the elements' crystals and O₂ and N₂ molecules, with no correction. The quench is many orders of magnitude faster than any real melt's, and the glass has no hydrogen or pores, so a deposited film may be denser or lighter. This composition may crystallise or unmix when it is really melted.", "check_against_measurements": "None of these values has been checked against measurements.", "atoms_in_the_cell": {"O": 52, "Sc": 7, "Si": 14, "Y": 9}, "shows_crystalline_order": false, "formation_energy_ev_per_atom": -3.362, "r2scan_gap_ev": 4.246, "hse06_gap_ev": 5.572, "relaxation": {"converged": true, "steps": 8, "energy_change_ev": -0.097, "largest_force_left_ev_per_angstrom": 0.02}, "structure_from_the_learned_potential": {"cubic_cell_side_angstrom": 10.286, "positions_angstrom": {"O": [[10.127, 1.137, 3.735], [3.85, 2.915, 1.143], [9.385, 2.282, 9.932], [7.813, 9.309, 7.996], [5.15, 0.625, 10.148], [3.312, 5.645, 1.001], [1.15, 9.371, 4.268], [7.049, 7.676, 1.604], [1.131, 1.713, 1.388], [0.876, 4.219, 0.463], [6.526, 2.612, 9.095], [4.374, 8.28, 3.241], [2.027, 7.867, 1.99], [2.946, 6.882, 4.789], [8.434, 5.084, 9.325], [1.651, 5.009, 3.211], [3.595, 9.517, 5.517], [7.415, 6.53, 6.666], [7.623, 0.479, 0.273], [6.663, 2.516, 1.454], [1.4, 6.935, 9.617], [5.824, 0.999, 3.515], [7.627, 2.493, 4.423], [7.196, 3.73, 6.825], [5.701, 4.944, 0.887], [10.167, 3.74, 4.924], [8.633, 8.28, 10.087], [4.498, 8.009, 0.723], [2.758, 2.136, 3.827], [4.81, 5.648, 7.09], [5.001, 2.397, 5.43], [2.858, 8.981, 9.027], [5.399, 7.611, 5.477], [9.165, 9.272, 2.228], [5.569, 7.689, 8.295], [1.136, 1.126, 8.82], [0.178, 8.758, 8.146], [8.836, 1.292, 7.623], [2.233, 4.603, 5.728], [3.072, 2.07, 7.342], [9.428, 3.136, 2.072], [1.135, 1.041, 6.074], [3.967, 4.395, 9.195], [3.073, 10.134, 1.815], [9.134, 9.863, 5.663], [0.768, 9.547, 0.21], [6.716, 0.534, 6.084], [4.214, 4.733, 3.748], [0.638, 3.322, 7.411], [7.243, 5.285, 3.248], [9.508, 6.547, 1.645], [10.012, 5.638, 6.618]], "Sc": [[0.943, 9.812, 2.298], [9.431, 0.087, 9.297], [3.277, 1.126, 5.48], [8.376, 3.28, 8.355], [4.534, 2.683, 3.046], [0.929, 2.938, 3.35], [1.269, 6.011, 1.329]], "Si": [[3.481, 8.573, 1.865], [5.849, 6.871, 6.881], [2.797, 5.32, 4.337], [6.368, 1.625, 4.936], [0.13, 2.841, 0.73], [1.311, 8.554, 9.29], [8.092, 0.087, 6.826], [6.42, 1.634, 0.096], [3.99, 8.134, 4.858], [1.445, 1.901, 7.477], [4.202, 4.371, 0.5], [0.666, 4.423, 6.181], [8.661, 7.93, 1.415], [0.208, 0.14, 4.995]], "Y": [[9.014, 6.955, 8.166], [8.119, 1.195, 2.584], [2.898, 0.895, 10.21], [3.683, 6.754, 9.186], [7.944, 4.681, 1.188], [8.099, 4.702, 5.148], [5.08, 3.526, 7.483], [5.522, 6.361, 2.583], [6.383, 8.913, 9.932]]}}, "structure_relaxed_by_dft": {"cubic_cell_side_angstrom": 10.286, "positions_angstrom": {"O": [[10.159, 1.116, 3.716], [3.869, 2.944, 1.204], [9.351, 2.284, 9.945], [7.831, 9.295, 7.96], [5.152, 0.669, 10.115], [3.289, 5.656, 0.971], [1.172, 9.355, 4.275], [7.054, 7.73, 1.624], [1.139, 1.713, 1.378], [0.823, 4.22, 0.476], [6.558, 2.63, 9.077], [4.35, 8.291, 3.251], [2.01, 7.869, 1.995], [2.915, 6.887, 4.81], [8.419, 5.09, 9.313], [1.642, 4.993, 3.212], [3.631, 9.488, 5.579], [7.403, 6.525, 6.633], [7.612, 0.456, 0.248], [6.708, 2.519, 1.419], [1.401, 6.949, 9.608], [5.837, 1.005, 3.514], [7.619, 2.506, 4.421], [7.19, 3.736, 6.814], [5.698, 4.975, 0.944], [10.167, 3.713, 4.931], [8.616, 8.265, 10.069], [4.493, 8.004, 0.734], [2.758, 2.144, 3.851], [4.799, 5.641, 7.087], [4.999, 2.39, 5.422], [2.858, 9.004, 9.049], [5.387, 7.563, 5.442], [9.173, 9.284, 2.209], [5.571, 7.681, 8.279], [1.136, 1.131, 8.82], [0.189, 8.777, 8.155], [8.847, 1.286, 7.611], [2.219, 4.611, 5.733], [3.072, 2.051, 7.328], [9.429, 3.12, 2.092], [1.149, 1.031, 6.067], [4.022, 4.362, 9.225], [3.07, 10.126, 1.819], [9.135, 9.876, 5.631], [0.766, 9.546, 0.214], [6.724, 0.542, 6.079], [4.206, 4.756, 3.773], [0.653, 3.317, 7.417], [7.271, 5.304, 3.252], [9.497, 6.56, 1.622], [9.991, 5.606, 6.621]], "Sc": [[0.932, 9.798, 2.303], [9.416, 0.064, 9.28], [3.29, 1.094, 5.49], [8.39, 3.298, 8.335], [4.511, 2.719, 3.099], [0.917, 2.939, 3.353], [1.254, 6.005, 1.316]], "Si": [[3.468, 8.563, 1.871], [5.843, 6.859, 6.87], [2.775, 5.329, 4.344], [6.368, 1.629, 4.933], [0.115, 2.822, 0.736], [1.318, 8.566, 9.294], [8.106, 0.096, 6.804], [6.448, 1.64, 0.065], [3.971, 8.125, 4.858], [1.445, 1.89, 7.475], [4.212, 4.385, 0.533], [0.662, 4.404, 6.18], [8.664, 7.944, 1.399], [0.23, 0.127, 4.986]], "Y": [[9.003, 6.96, 8.156], [8.1, 1.194, 2.588], [2.889, 0.865, 10.209], [3.67, 6.736, 9.183], [7.944, 4.674, 1.185], [8.114, 4.722, 5.154], [5.099, 3.529, 7.477], [5.574, 6.402, 2.631], [6.36, 8.916, 9.933]]}}, "run_times": ["a learned potential's quench at 7 K/ps in LAMMPS, 4 melts to a run, 4 runs (398 atoms): 3,616 to 4,483 s each on 4 vCPUs (AMD EPYC).", "a learned potential's quench of 6 small cells in LAMMPS (77 atoms): 231 s on 4 vCPUs (AMD EPYC).", "r²SCAN relaxation, 6 runs (77 to 82 atoms): 24 to 97 s each on 16 vCPUs (AMD EPYC, Intel Xeon).", "r²SCAN single point, 6 runs (77 to 82 atoms): 14 to 30 s each on 16 vCPUs (AMD EPYC, Intel Xeon).", "HSE06 single point, 6 runs (77 to 82 atoms): 11 to 49 s each on 16 vCPUs (AMD EPYC, Intel Xeon)."]}